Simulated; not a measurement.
{"reaction": "Pt(CH3)2(NH2)Cp + NH3 → Pt(CH3)(NH2)2Cp + CH4", "what": "Protolysis in the gas: the NH2 of NH3 takes the place of CH3 on Pt, and that leaves with its H.", "abbreviations": {"Cp": "cyclopentadienyl, C5H5"}, "about": "One reaction of two uncharged molecules in the gas. The first is a precursor for atomic layer or chemical vapour deposition, a fragment of one or the product of its earlier exchanges, and the other a co-reactant, etchant, by-product or radical that it may meet. Such reactions run where doses overlap, and are only analogues of those on a surface. The reaction was listed by rule, so the same pair may react faster in another way, and its molecules may never have been made. Each is taken as a monomer, though some, such as BH3 and many of Al's, dimerise. Formulas show which atoms are joined, and no multiple bonds.", "method": {"program": "PySCF 2.15.1, in Gaussian basis sets with density fitting. Elements beyond Kr have scalar-relativistic core potentials, and lighter ones no relativity.", "search": "The learned potential OrbMol-v2 searched each molecule's shapes, conformers and spins. It sought the path from random guesses with the bonds half made, and by drawing the free molecules together, and followed each saddle down on both sides. Isomers of one complex are taken to interconvert freely.", "structures": "The lowest few forms of each molecule and the lowest path's saddles were relaxed in ωB97X-D3(BJ), in def2-TZVP with def2-SVP on C and H. So were that path's intermediates, and the reactants' complex and the deepest one where the potential binds them by over 34 kJ/mol, in one whole spin. That functional also gave the harmonic vibrations (by finite differences), the dipoles, the Mayer bond orders and the Hirshfeld charges, whose free atoms are spherical, spin-restricted Hartree–Fock ones.", "energies": "Single points on those structures in def2-TZVPD, with no counterpoise correction. ωB97M-V is the main method, and each molecule has the spin that is lowest in it. Open shells are unrestricted, and so is a singlet saddle, pair's complex or molecule with a partly filled d shell, where ωB97X-D3(BJ) finds that lower. Those states were tested for stability only in that functional, from which the others start. The d⁰ molecules of Cr, Ru and Os were tested too, unless a doubt says otherwise, but are taken as open shells only where all four functionals prefer that by 8 kJ/mol or more, since exact exchange favours it. Other singlet molecules are restricted and untested. r²SCAN has no exact exchange, and usually puts barriers too low. Spin–orbit coupling is left out, but for the levels of free O, OH and halogen atoms, which are from separate first-order PBE0 runs in our DFT code.", "CCSD(T)": "On restricted Hartree–Fock orbitals with a frozen core, in def2-TZVPP, plus MP2's change on going to def2-QZVPP. It isn't extrapolated to a complete basis. Transition metals' outer s and p shells, and the d shells of Ga to Br and In to I, are correlated in these valence bases with no counterpoise correction, which overbinds their saddles and complexes (by up to 26 kJ/mol, or 39%, in a few tests in MP2).", "thermal_terms": "Ideal gases at 1 bar, of rigid rotors with unscaled harmonic vibrations, each in one conformer. The entropy of modes under about 100 cm⁻¹ is damped by Grimme's formula. All the methods share these terms.", "rates": "Transition-state theory from the free reactants over each saddle, with Eckart's tunnelling. That is in series with their meeting, as hard spheres 5 Å across, and with the products' parting, by detailed balance with such a meeting (or for a single product, with its falling apart at kT/h). They're forward rates, in the limit of high pressure, with any complex in a steady state. An error of 10 kJ/mol changes one eightfold at 300 °C. The shared entropies' error can be tenfold too, and isn't in the spread."}, "known_errors": ["Against measurements on small molecules, ωB97M-V missed three of our five marks. Its reaction enthalpies are off by 7 kJ/mol on average (8%) in 27 cases with no transition metal, which passed, and by 20 (24%) in 14 with one, which missed. Its 16 rates of abstraction are off threefold on average, which passed. Its 12 other rates are off twentyfold, and their changes between like cases by 106%, which missed. The worst are its only two of transition metals: Ti(NMe2)4 with NH3 is ten million times too slow, for no known reason, and Fe(CO)4 with H2, which changes spin, 20,000 times too fast. Its 20 activation energies are off by 7 kJ/mol (42%), which missed. In that order CCSD(T), which lacks that Ti case, is off by 6%, 16%, elevenfold, eightfold and 21%. Four more cases have no calculated rate. Nearly all the rates are of silanes and germanes, and none is of Mo, W, Ru, Rh or Ir, nor of an exchange between centres, a silylation, an addition to an oxo or a transfer of O.", "In 47 random cases with a rate, most of them small, a separate search from other random starts gave one over ten times higher in 1 (2%), by 300,000 times, and over ten times lower in 2.", "DFT refines only the potential's lowest saddle for a stage, unless that fails. "], "molecules": {"Pt(CH3)2(NH2)Cp": {"spin": "singlet", "reacting_bonds": ["Pt–C 2.05 Å, order 0.93"], "charges_e": ["Pt +0.52"], "dipole_D": 1.86, "symmetry_number": 1}, "NH3": {"spin": "singlet", "reacting_bonds": ["H–N 1.01 Å, order 1.00"], "dipole_D": 1.7, "symmetry_number": 3}, "Pt(CH3)(NH2)2Cp": {"spin": "singlet", "reacting_bonds": ["Pt–N 2.02 Å, order 0.86"], "charges_e": ["Pt +0.56"], "dipole_D": 2.25, "symmetry_number": 1}, "CH4": {"spin": "singlet", "reacting_bonds": ["H–C 1.10 Å, order 1.00"], "dipole_D": 0.0, "symmetry_number": 12}}, "reaction_enthalpy_at_298_K_kJ_mol": {"ωB97M-V": 31.5, "PW6B95-D3(BJ)": 26.9, "PBE0-D3(BJ)": 29.9, "r²SCAN-D4": 21.9, "CCSD(T)": 30.5, "range": "9.6 kJ/mol, 34% of their mean size", "signs": "agree"}, "of_which_zero_point_kJ_mol": -0.1, "reaction_entropy_at_298_K_J_mol_K": -16.9, "ωB97M-V_reaction_free_energy_at_1_bar_kJ_mol": {"100 °C": 37.6, "200 °C": 38.9, "300 °C": 40.3, "400 °C": 41.6}, "paths": [{"whole_spin": "singlet", "tries": 200, "path": "The lowest found. A lower one may exist.", "stages": [{"saddle_between": "the reactants' complex and the products' complex, by descents on the potential, whose saddle is like this one", "imaginary_mode_cm-1": "1402i", "enthalpy_over_the_free_reactants_at_298_K_kJ_mol": {"ωB97M-V": 172.7, "PW6B95-D3(BJ)": 175.3, "PBE0-D3(BJ)": 155.0, "r²SCAN-D4": 145.2, "range": "30.1 kJ/mol, 19% of their mean size", "signs": "agree"}, "of_which_zero_point_kJ_mol": -6.5, "entropy_at_298_K_J_mol_K": -155.2, "parting": ["Pt–C 2.33 Å, order 0.44", "H–N 1.41 Å, order 0.30"], "forming": ["Pt–N 2.08 Å, order 0.65", "H–C 1.35 Å, order 0.53"], "other_bonds_between_the_two": ["Pt–H 1.91 Å, order 0.13"], "charge_on_the_first_reactants_atoms_e": 0.07, "structure_Å": "Pt 0.00 0.00 0.00; C 1.24 -1.95 -0.24; H 1.32 -2.90 0.33; H 2.26 -1.63 -0.49; H 0.68 -2.22 -1.16; C 1.68 1.05 0.39; H 2.24 0.55 1.19; H 1.42 2.07 0.69; H 2.27 1.07 -0.54; C -1.19 2.09 1.70; H -0.37 2.69 2.11; C -2.26 1.62 2.39; H -2.46 1.76 3.46; C -3.12 0.86 1.47; H -4.05 0.37 1.75; C -2.57 0.90 0.22; H -2.98 0.46 -0.69; C -1.26 1.62 0.29; H -1.07 2.37 -0.48; N -0.20 0.29 -1.94; H -0.35 1.24 -2.26; H 0.53 -0.12 -2.51; N 0.09 -0.77 1.94; H 0.74 -1.50 0.92; H -0.84 -0.97 2.28; H 0.55 -0.16 2.60"}]}], "rates": {"°C": [100, 200, 300, 400], "log10_rate_constant_cm3_per_molecule_and_s": {"ωB97M-V": [-38.0, -33.1, -29.7, -27.3], "PW6B95-D3(BJ)": [-38.4, -33.4, -30.0, -27.5], "PBE0-D3(BJ)": [-35.6, -31.1, -28.1, -26.0], "r²SCAN-D4": [-34.2, -30.0, -27.2, -25.2], "range": [4.2, 3.4, 2.8, 2.3]}, "ωB97M-V_log10_chance_per_collision": [-28.8, -23.9, -20.6, -18.2], "ωB97M-V_limited_at_300_°C_by": "a saddle", "ωB97M-V_tunnelling_factor_at_the_highest_saddle": [5.1, 2.4, 1.8, 1.5]}, "run_times": ["search over shapes, conformers and spins, with the learned potential OrbMol-v2, 4 runs (4 to 22 atoms): 9 to 273 s each on 4 vCPUs (AMD EPYC, Intel Xeon).", "ωB97X-D3(BJ) relaxations and vibrations, and single points in four functionals, in PySCF, 2 runs (21 to 22 atoms): 2,516 to 3,432 s each on 8 vCPUs (AMD EPYC).", "ωB97X-D3(BJ) relaxations and vibrations, and single points in four functionals, in PySCF, 2 runs (4 to 5 atoms): 15 to 16 s each on 4 vCPUs (AMD EPYC).", "search for a reaction's path, with the learned potential OrbMol-v2, 2 runs (26 atoms): 1,274 to 1,414 s each on 16 vCPUs (AMD EPYC).", "ωB97X-D3(BJ) saddle search and vibrations, and single points in four functionals, in PySCF (26 atoms): 3,238 s on 8 vCPUs (AMD EPYC).", "CCSD(T) in a triple-zeta basis, and MP2 in that and a quadruple-zeta one, in PySCF, 2 runs (21 to 22 atoms): 9,505 to 9,838 s each on 32 vCPUs (AMD EPYC, Intel Xeon).", "CCSD(T) in a triple-zeta basis, and MP2 in that and a quadruple-zeta one, in PySCF, 2 runs (4 to 5 atoms): 7 to 8 s each on 4 vCPUs (AMD EPYC)."]}